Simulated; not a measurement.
{"series": "Adsorption of HCl on GaN(0001), beyond DFT", "what_changes": "how the surface is ended", "about": "These values are gathered from the members' own records, and the series may have further members that aren't given here. A pair of members is compared in the methods that have both. The methods disagree on it if two put it in opposite orders, each by more than any stated margin, and it's otherwise too close to tell if one is within that margin. Signs are counted likewise. A percentage is null where the mean size is within the margin. Agreement between methods doesn't show that they're right.", "quantities": [{"quantity": "adsorption energy, in eV", "methods_and_checks": ["Plane-wave PAW DFT, with one adsorbate in a periodic slab's cell. A learned potential proposed the poses, r²SCAN+rVV10 relaxed the best, and the other functionals took its lowest structure, which they relaxed again on metals and left as it was elsewhere, so another form may be lower in them. Each value is for the lowest structure found in which the adsorbate stays whole, counted from the clean slab and the free adsorbate, and is negative for binding. A member that reacted in every start, or in effect in its lowest structure, is missing. Reactions weren't searched for and no barrier was calculated, so a member with no remark on a lower product may be only metastable too. Members can also differ in their cell, as each one's coverage shows, and unlike surfaces in their slab's thickness and in how fully they're ended. The methods beyond DFT are single points on r²SCAN+rVV10's structures. The RPA takes the whole slab and PBEsol's orbitals, and rSE adds renormalised single excitations. A CCSD(T)-corrected value is RPA+rSE's on the slab, or failing that r²SCAN+rVV10's, plus CCSD(T)'s difference from it on a capped cluster."], "members": [{"member": "GaN(0001), with NH₂ on three in four of the top Ga atoms and NH₃ on the rest", "note": "1.0 per nm²; no bond to the surface; the search also met a lower product of a reaction, at -1.18 eV in r²SCAN+rVV10; in r²SCAN+rVV10 its class is unchecked against measurements; in RPA+rSE its class is unchecked against measurements", "RPA+rSE": -0.13, "RPA": -0.09, "r²SCAN+rVV10": -0.16, "rev-vdW-DF2": -0.13, "RPBE-D3": -0.14, "HSE06-D3": -0.16, "ωB97M-V": -0.16}, {"member": "GaN(0001), with OH on three in four of the top Ga atoms and H₂O on the rest", "note": "1.0 per nm²; hydrogen-bonded; counted from a metastable form of the clean slab; the search also met a lower product of a reaction, at -0.98 eV in r²SCAN+rVV10; in r²SCAN+rVV10 its class is unchecked against measurements; in RPA+rSE its class is unchecked against measurements", "RPA+rSE": -0.32, "RPA": -0.21, "r²SCAN+rVV10": -0.47, "rev-vdW-DF2": -0.42, "RPBE-D3": -0.37, "HSE06-D3": -0.47, "ωB97M-V": -0.32}], "agreement": {"margin": 0.05, "all methods": {"on_each_member's_sign": {"agree": 2, "disagree": 0}, "on_each_pair's_order": {"agree": 1, "disagree": 0}}, "RPA against RPA+rSE": {"on_each_member's_sign": {"agree": 2, "disagree": 0}, "on_each_pair's_order": {"agree": 1, "disagree": 0}, "mean_difference": 0.075, "mean_absolute_difference_as_percent_of_the_mean_size": 33.3, "mean_absolute_difference_in_changes_between_members_as_percent_of_their_mean_size": 36.8}, "r²SCAN+rVV10 against RPA+rSE": {"on_each_member's_sign": {"agree": 2, "disagree": 0}, "on_each_pair's_order": {"agree": 1, "disagree": 0}, "mean_difference": -0.09, "mean_absolute_difference_as_percent_of_the_mean_size": 40.0, "mean_absolute_difference_in_changes_between_members_as_percent_of_their_mean_size": 63.2}, "rev-vdW-DF2 against RPA+rSE": {"on_each_member's_sign": {"agree": 2, "disagree": 0}, "on_each_pair's_order": {"agree": 1, "disagree": 0}, "mean_difference": -0.05, "mean_absolute_difference_as_percent_of_the_mean_size": 22.2, "mean_absolute_difference_in_changes_between_members_as_percent_of_their_mean_size": 52.6}, "RPBE-D3 against RPA+rSE": {"on_each_member's_sign": {"agree": 2, "disagree": 0}, "on_each_pair's_order": {"agree": 1, "disagree": 0}, "mean_difference": -0.03, "mean_absolute_difference_as_percent_of_the_mean_size": 13.3, "mean_absolute_difference_in_changes_between_members_as_percent_of_their_mean_size": 21.1}, "HSE06-D3 against RPA+rSE": {"on_each_member's_sign": {"agree": 2, "disagree": 0}, "on_each_pair's_order": {"agree": 1, "disagree": 0}, "mean_difference": -0.09, "mean_absolute_difference_as_percent_of_the_mean_size": 40.0, "mean_absolute_difference_in_changes_between_members_as_percent_of_their_mean_size": 63.2}, "ωB97M-V against RPA+rSE": {"on_each_member's_sign": {"agree": 2, "disagree": 0}, "on_each_pair's_order": {"agree": 1, "disagree": 0}, "mean_difference": -0.015, "mean_absolute_difference_as_percent_of_the_mean_size": 6.7, "mean_absolute_difference_in_changes_between_members_as_percent_of_their_mean_size": 15.8}}}]}